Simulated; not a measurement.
{"series": "Pairs of an interstitial H with a defect on a site of O in polar orthorhombic HfO2, at the charge -2", "what_changes": "the partner", "about": "These values are gathered from the members' own records, and the series may have further members that aren't given here. A pair of members is compared in the methods that have both. The methods disagree on it if two put it in opposite orders, each by more than any stated margin, and it's otherwise too close to tell if one is within that margin. Signs are counted likewise. A percentage is null where the mean size is within the margin. Agreement between methods doesn't show that they're right.", "quantities": [{"quantity": "the relaxation volume with the Fermi level tied to the valence band's edge, in Å³", "methods_and_checks": ["Plane-wave PAW DFT, from supercells' stresses, with each method on its own lattice. Against measurements, and as a share of their mean size, HSE06 missed the volumes of 12 dopants in Si, Ge, GaAs and diamond by 20% on average, the pressure shifts of 16 levels in Si, Ge, GaAs and InP by 19%, and the traceless dipoles of 6 defects in Si and diamond by 26%, with every clear sign right. Most of those levels' shifts are largely the band's own. No other host was checked, and so no oxide or nitride."], "members": [{"member": "F on a site of O", "HSE06": 7.2, "DD-r²SCAN": 7.1, "r²SCAN": 7.3}, {"member": "N on a site of O", "HSE06": 6.3, "DD-r²SCAN": 6.6, "r²SCAN": 6.6}], "agreement": {"margin": 0.7, "all methods": {"on_each_member's_sign": {"agree": 2, "disagree": 0}, "on_each_pair's_order": {"agree": 0, "disagree": 0, "too_close_to_tell": 1}}, "DD-r²SCAN against HSE06": {"on_each_member's_sign": {"agree": 2, "disagree": 0}, "on_each_pair's_order": {"agree": 0, "disagree": 0, "too_close_to_tell": 1}, "mean_difference": 0.1, "mean_absolute_difference_as_percent_of_the_mean_size": 3.0, "mean_absolute_difference_in_changes_between_members_as_percent_of_their_mean_size": 44.4}, "r²SCAN against HSE06": {"on_each_member's_sign": {"agree": 2, "disagree": 0}, "on_each_pair's_order": {"agree": 0, "disagree": 0, "too_close_to_tell": 1}, "mean_difference": 0.2, "mean_absolute_difference_as_percent_of_the_mean_size": 3.0, "mean_absolute_difference_in_changes_between_members_as_percent_of_their_mean_size": 22.2}}}]}